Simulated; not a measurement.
{"title": "Ag dissolved in Ti₃SiC₂", "series": ["Ag in conducting carbides, between the sites", "Ag in conducting carbides, on a metal's site", "Ag in conducting carbides, on a non-metal's site", "Guests in Ti₃SiC₂, between the sites", "Guests in Ti₃SiC₂, on the C site", "Guests in Ti₃SiC₂, on the Si site", "Guests in Ti₃SiC₂, on the Ti site"], "method": "Plane-wave PAW DFT in our DFT code, in a neutral periodic cell of the ideal crystal, of fixed size, at 0 K, with no zero-point energy or spin–orbit coupling. The learned potential PET-OMat-S 1.0 proposed starting structures, and gives none of the values. r²SCAN relaxed them with quicker settings: a 2×2×2 k-mesh, a smearing of 0.2 eV, coarser grids, larger cores for a host's late metals, and plane waves that fade out around 390 eV. r²SCAN's energies are single points at those structures, on a 6×6×4 mesh (interpolated from a coarser one) with that cutoff at 450 eV and a search for lower electronic and magnetic states, and are extrapolated from a smearing of 0.1 eV to none. PBEsol, RPBE and optB86b-vdW gave single points on the coarse mesh, with spin only where r²SCAN has moments and with those structures stretched to each one's own lattice, and take r²SCAN's correction for the mesh.", "definitions": "A solution energy is that of putting one guest atom in the crystal, and is positive where that costs energy. The guest comes from face-centred cubic Ag. A removed host atom joins its own pure element (hexagonal close-packed Ti; diamond-cubic Si; diamond), so energies for different sites aren't for one equilibrium. A relaxation volume is by how much the defect would swell the crystal at a fixed shape (which the bulk modulus also assumes), from the cell's pressure. The strain energy is roughly what that swelling would take off the solution energy, and hasn't been taken off.", "known_errors": "These solution energies haven't been checked against measurements. In tests, a final mesh 1.6 times as dense moved 9 solution energies by 0.03 eV on average (0.9% of their size, and 0.06 eV at most). Cells of twice the size moved 15 solution energies by 0.05 eV on average (1.4% of their size, and 0.19 eV at most). VASP in our DFT code's place moved 9 solution energies by 0.01 eV on average (0.3% of their size, and 0.03 eV at most).", "host": {"name": "Ti₃SiC₂", "structure": "layered MAX phase", "space_group": "P6_3/mmc (194)", "r²SCAN lattice constants, Å": [3.067, 3.067, 17.681], "r²SCAN bulk modulus, GPa": 193, "supercell": "192 sites, at least 12.27 Å from their images", "formation energy, eV per atom": {"r²SCAN": -0.97, "PBEsol": -0.93, "RPBE": -0.86, "optB86b-vdW": -0.93}, "r²SCAN mean Bader charges, e": {"Ti": 1.63, "Si": -1.05, "C": -1.92}}, "sites": {"on the Ti site": {"solution energy, eV": {"against pure Ti": {"r²SCAN": 4.64, "PBEsol": 4.58, "RPBE": 4.39, "optB86b-vdW": 4.53}}, "agreement": "r²SCAN, PBEsol, RPBE and optB86b-vdW put it from 4.39 to 4.64 eV, a spread of 5% of r²SCAN's value.", "in r²SCAN": {"guest's nearest atoms' distances, Å": {"C": [2.4, 2.4, 2.41], "Si": [2.63, 2.63, 2.64], "Ti": [3.08, 3.08, 3.09, 3.09, 3.09, 3.09]}, "guest's Bader charge, e": 0.06, "guest's Bader volume, Å³": 16.3, "guest's moment, μB": 0.0, "relaxation volume, Å³": 4.0, "those distances in the perfect crystal, Å": {"C": [2.09, 2.09, 2.09], "Si": [2.7, 2.7, 2.7]}, "guest's distance from the site, Å": 0.43, "largest move of a host atom, Å": 0.31, "strain energy of the fixed cell, eV": 0.0, "atoms around the guest (x y z from it, Å)": "C 1.58 0.92 1.55; C -0.01 -1.83 1.55; C -1.59 0.92 1.55; Si -1.78 -1.03 -1.64; Si 0.00 2.05 -1.64; Si 1.79 -1.04 -1.64; Ti 3.05 0.02 0.45; Ti 1.51 -2.65 0.45; Ti 1.53 2.64 0.45; Ti -1.52 -2.65 0.45; Ti -1.54 2.64 0.45; Ti -3.06 0.02 0.45; Ti 1.51 -0.87 2.80; Ti -0.01 1.76 2.80; Ti -1.52 -0.87 2.80", "each Wyckoff site's energy over the lowest, with the quicker settings, eV": [["2a", 2.65], ["4f", 0.0]]}}, "on the Si site": {"solution energy, eV": {"against pure Si": {"r²SCAN": 1.58, "PBEsol": 1.76, "RPBE": 1.53, "optB86b-vdW": 1.62}}, "agreement": "r²SCAN, PBEsol, RPBE and optB86b-vdW put it from 1.53 to 1.76 eV, a spread of 15% of r²SCAN's value.", "in r²SCAN": {"guest's nearest atoms' distances, Å": {"Ti": [2.77, 2.77, 2.77, 2.77, 2.77, 2.77], "Si": [2.94, 2.94, 2.94, 2.94, 2.95, 2.95]}, "guest's Bader charge, e": -0.91, "guest's Bader volume, Å³": 20.2, "guest's moment, μB": 0.0, "relaxation volume, Å³": 6.7, "those distances in the perfect crystal, Å": {"Ti": [2.7, 2.7, 2.7, 2.7, 2.7, 2.7], "Si": [3.07, 3.07, 3.07, 3.07, 3.07, 3.07]}, "guest's distance from the site, Å": 0.0, "largest move of a host atom, Å": 0.14, "strain energy of the fixed cell, eV": 0.01, "atoms around the guest (x y z from it, Å)": "Ti 1.54 0.89 2.12; Ti -1.54 0.89 -2.12; Ti 0.00 -1.78 -2.12; Ti -1.54 0.89 2.12; Ti 0.00 -1.78 2.12; Ti 1.54 0.89 -2.12; Si 1.52 2.52 0.00; Si 2.94 0.04 0.00; Si 1.43 -2.57 0.00; Si -1.42 -2.58 0.00; Si -2.95 0.06 0.00; Si -1.53 2.52 0.00"}}, "on the C site": {"solution energy, eV": {"against pure C": {"r²SCAN": 6.62, "PBEsol": 6.34, "RPBE": 6.22, "optB86b-vdW": 6.44}}, "agreement": "r²SCAN, PBEsol, RPBE and optB86b-vdW put it from 6.22 to 6.62 eV, a spread of 6% of r²SCAN's value.", "in r²SCAN": {"guest's nearest atoms' distances, Å": {"Ti": [2.43, 2.54, 2.54, 2.57, 2.57], "C": [2.45, 2.45], "Si": [3.06, 3.07]}, "guest's Bader charge, e": -0.76, "guest's Bader volume, Å³": 18.5, "guest's moment, μB": 0.0, "relaxation volume, Å³": 13.1, "those distances in the perfect crystal, Å": {"Ti": [2.09, 2.09, 2.09, 2.19, 2.19, 2.19]}, "guest's distance from the site, Å": 1.01, "largest move of a host atom, Å": 1.42, "strain energy of the fixed cell, eV": 0.04, "atoms around the guest (x y z from it, Å)": "Ti -1.51 -0.88 -1.70; C -0.84 -2.25 0.51; C -2.36 0.39 0.52; Ti 0.76 2.35 -0.61; Ti 2.41 -0.52 -0.61; Ti -0.91 1.38 1.97; Ti 0.74 -1.48 1.97; Si -0.75 1.39 -2.62; Si 0.83 -1.35 -2.62; Ti -2.32 2.14 -0.52; Ti 0.70 -3.08 -0.52; C -0.82 3.06 0.59; C 2.25 -2.24 0.59; Ti -2.33 -1.35 1.80; Ti 2.28 1.32 1.92; C -0.82 -0.47 3.12"}}, "added, as an interstitial": {"solution energy, eV": {"r²SCAN": 2.18, "PBEsol": 2.15, "RPBE": 2.22, "optB86b-vdW": 2.3}, "agreement": "r²SCAN, PBEsol, RPBE and optB86b-vdW put it from 2.15 to 2.30 eV, a spread of 7% of r²SCAN's value.", "in r²SCAN": {"form": "The guest lies off the sites, 1.75 Å from the nearest. Empty or shared sites: Si (1.8 Å from the guest), Si (1.8 Å from the guest), Si (1.8 Å from the guest). An atom of Si lies off the sites, 2.38 Å from the guest. An atom of Si lies off the sites, 2.38 Å from the guest. An atom of Si lies off the sites, 2.38 Å from the guest.", "guest's nearest atoms' distances, Å": {"Si": [2.38, 2.38, 2.38], "Ti": [2.76, 2.76, 2.76, 2.76, 2.77, 2.77]}, "guest's Bader charge, e": -1.04, "guest's Bader volume, Å³": 19.0, "guest's moment, μB": 0.0, "relaxation volume, Å³": 17.1, "atoms around the guest (x y z from it, Å)": "Si 1.62 1.74 0.00; Si -2.32 0.54 0.00; Si 0.73 -2.27 0.00; Ti -1.57 -0.88 -2.09; Ti -1.57 -0.88 2.09; Ti 1.57 -0.89 -2.09; Ti 1.56 -0.89 2.09; Ti 0.01 1.82 2.09; Ti 0.01 1.82 -2.09; C 0.00 0.02 -3.16; C 0.00 0.02 3.16", "strain energy of the fixed cell, eV": 0.08}}}, "run_times": ["r²SCAN relaxation of the perfect supercell, in our DFT code (192 atoms): 189 s on 16 vCPUs (AMD EPYC).", "r²SCAN single points at the full cutoff, on the fine mesh with a search for lower electronic states, and on the coarse mesh, in our DFT code, 4 runs (192 atoms): 809 to 1,042 s each on 32 vCPUs (AMD EPYC).", "single points in PBEsol, RPBE, optB86b-vdW, in our DFT code, 4 runs (192 atoms): 313 to 1,481 s each on 8 vCPUs (AMD EPYC, Intel Xeon).", "relaxations of a reference crystal or molecule in each functional, in our DFT code, 10 runs (1 to 12 atoms): 5 to 29 s each on 8 vCPUs (AMD EPYC, Intel Xeon).", "a search for single sites' forms with the learned potential PET-OMat-S 1.0, which only proposes structures, 3 runs (192 atoms): 66 to 135 s each on 4 vCPUs (Intel Xeon).", "r²SCAN relaxations of one site, in our DFT code, 3 runs (192 atoms): 409 to 809 s each on 8 vCPUs (AMD EPYC, Intel Xeon).", "a search for forms and paths with the learned potential PET-OMat-S 1.0, which only proposes structures (193 atoms): 1,198 s on 8 vCPUs (Intel Xeon).", "a stretch of the search for the lowest path, which is many r²SCAN relaxations and elastic bands, in our DFT code, 8 runs (193 atoms): 2,927 to 4,682 s each on 16 vCPUs (AMD EPYC, Intel Xeon, Intel Xeon 6975P-C).", "a stretch of the search for the lowest path, which is many r²SCAN relaxations and elastic bands, in our DFT code (193 atoms): 261 s on one H100.", "r²SCAN single points at the full cutoff, on the fine mesh with a search for lower electronic states, and on the coarse mesh, in our DFT code, 4 runs (193 atoms): 61 to 77 s each on one H100.", "single points in PBEsol, RPBE, optB86b-vdW, in our DFT code (193 atoms): 43 s on one H100.", "single points in HSE06, in our DFT code (193 atoms): 72 s on one H100."]}